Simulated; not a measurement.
{"formula": "BaPd3S4", "space_group": "Pm-3n", "property": "Bader charges", "method": {"name": "r²SCAN, with Bader's analysis of the density", "program": "our DFT code", "known_error": "In our tests on over 100 crystals, our DFT code's and VASP's mean charges of an element differed by 0.01 e in the median, and by about 0.3 e at most, in perchlorates, where our DFT code's match a calculation with all the electrons."}, "notes": ["A Bader charge is not an oxidation state: in a salt it's usually smaller, and in an alloy it also counts how the atoms share the space.", "Our own script averages the atoms' charges, and gives any maximum of the density on a bond between two like atoms of a non-metal or metalloid to those atoms.", "Electrons between the atoms, as in an electride, count as an atom's unless the density has a maximum there."], "values": {"mean_charges_e": {"Ba": 1.41, "Pd": 0.37, "S": -0.63}, "mean_basin_volumes_Å3": {"Ba": 21.1, "Pd": 19.4, "S": 20.5}}, "structure": {"cell": {"a": 6.86}, "sites": [["Ba", "2a", 0, 0, 0], ["Pd", "6c", 0.25, 0, 0.5], ["S", "8e", 0.25, 0.25, 0.25]], "relaxed_in": "r²SCAN", "starting_structure": "a guess, made by putting other elements into a known structure and scaling its cell"}, "ground_state": {"method": "r²SCAN", "program": "our DFT code", "energy_above_hull_meV_per_atom": 119, "magnetic_order": "none"}, "run_times": {"this_property": ["Our DFT code, r²SCAN single point with Bader charges (16 atoms, 7×7×7 k-mesh): 20 s on 4 vCPUs (AMD EPYC)."]}}